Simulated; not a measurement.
{"formula": "Cs2LuP2S7", "space_group": "C2", "property": "effective masses", "method": {"name": "r²SCAN+rVV10 without spin–orbit coupling or phonons, as the bare bands' conductivity masses, averaged over each edge's carriers at 300 K", "program": "The DFT code and BoltzTraP2 26.3.1", "known_error": "In our tests against HSE06 with spin–orbit coupling, r²SCAN's mean masses were 8% off for the electrons of 12 semiconductors and 13% off for the holes of nine, which were mostly too light."}, "notes": ["A carrier's mass is the harmonic mean over directions.", "The distance to the next band is the least at one k-point, among the states within 0.1 eV of the edge.", "Coordinates of k are in the reciprocal axes of the conventional cell.", "The remaining notes are on the crystal's structure and ground state.", "The gap in r²SCAN+rVV10 is typically 20 to 30% too narrow, by our tests."], "structure": {"cell": {"a": 20.744, "b": 6.805, "c": 9.606, "beta": 110.36}, "sites": [["Cs", "4c", 0.03, 0, 0.2655], ["Cs", "4c", 0.2079, 0.4961, 0.3514], ["Lu", "4c", 0.1586, 0.5187, 0.8448], ["P", "4c", 0.0518, 0.5012, 0.4886], ["P", "4c", 0.1649, 0.9806, 0.0417], ["S", "4c", 0.0329, 0.4983, 0.2712], ["S", "4c", 0.1028, 0.2658, 0.6086], ["S", "4c", 0.1007, 0.7455, 0.6008], ["S", "4c", 0.1019, 0.7428, 0.0124], ["S", "4c", 0.109, 0.2336, 0.9937], ["S", "4c", 0.2251, 0.9234, 0.9165], ["S", "4c", 0.2332, 0.9932, 0.2559]], "relaxed_in": "r²SCAN+rVV10", "starting_structure": "a guess, made by putting other elements into another crystal's structure, and relaxing or resizing it with learned potentials"}, "values": {"electron_mass_mₑ": 1.1, "electron_masses_by_direction_mₑ": {"along b": 0.46, "at 3° from c": 3.0, "at 3° from the normal to the bc plane": 3.2}, "electron_density_of_states_mass_mₑ": 2.0, "effective_density_of_conduction_states_at_300_K_per_cm3": 7e+19, "conduction_bottom_at": "near k = (1.13, 0, −0.42)", "distance_to_the_next_conduction_band_eV": 0.1, "hole_mass_mₑ": 1.5, "hole_masses_by_direction_mₑ": {"along b": 0.9, "at 25° from [101]": 1.4, "at 17° from [10−1]": 4.7}, "hole_density_of_states_mass_mₑ": 2.3, "effective_density_of_valence_states_at_300_K_per_cm3": 8.7e+19, "valence_top_at": "near k = (0.29, 0, −0.46)", "distance_to_the_next_valence_band_eV": 0.01}, "ground_state": {"method": "r²SCAN+rVV10", "program": "dft", "energy_above_hull_meV_per_atom": 0, "magnetic_order": "none"}, "run_times": {"this_property": ["r²SCAN+rVV10 single point with band energies, 6 runs (24 atoms, 16 k-points): from 10 s (bands at 31 k-points) to 2.1 min (bands at 320 k-points) on 16 vCPUs, summing to 6.8 min.", "r²SCAN+rVV10 single point with band energies (24 atoms, 16 k-points, bands at 2 k-points): 18 s on 4 vCPUs (Intel Xeon).", "BoltzTraP2, band interpolation and Boltzmann transport (24 atoms, 7 bands, 479 irreducible k-points): 11 s on 4 vCPUs (AMD EPYC).", "Together these used 1.8 vCPU-hours."]}}